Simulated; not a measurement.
{"formula": "Ra2AcSbO6", "space_group": "R-3", "property": "band gap", "method": {"name": "HSE06, without phonons or spin–orbit coupling, but for the values that name the coupling", "program": "dft", "known_error": "In our tests on crystals other than halides to which it gave 4 to 6 eV, HSE06 missed 14 measured band gaps by 0.4 eV on average, nearly always too narrow, and 28 edges of absorption by as much, either way."}, "notes": ["HSE06's band edges were sought on its k-mesh, at points where the ground state's bands lie at or near their edges, and where its own levels pointed to a narrower gap. So a place that symmetry doesn't fix is usually taken from those bands, and is only rough.", "The change that spin–orbit coupling makes to the gap is from HSE06 made self-consistent with it.", "Coordinates of k are in the reciprocal axes of the conventional cell.", "The remaining notes are on the crystal's structure and ground state.", "Nearly all the compounds of Ra from which the hull is built are copies of like elements' compounds, so a missing competing phase is likelier than usual."], "structure": {"cell": {"a": 6.276, "c": 15.237}, "sites": [["Ra", "6c", 0, 0, 0.2512], ["Ac", "3a", 0, 0, 0], ["Sb", "3b", 0, 0, 0.5], ["O", "18f", 0.0347, 0.4816, 0.2425]], "relaxed_in": "r²SCAN", "starting_structure": "a guess, made by putting other elements into another crystal's structure, with its cell estimated from like compounds, by learned potentials and a fit to DFT's volumes"}, "values": {"band_gap_eV": 5.04, "gap_type": "indirect", "valence_top_at": "near k = (0.33, 0.33, 0)", "conduction_bottom_at": "Γ", "least_direct_gap_eV": 5.15, "least_direct_gap_at": "Γ", "band_gap_with_spin_orbit_eV": 4.81, "least_direct_gap_with_spin_orbit_eV": 5.16}, "ground_state": {"method": "r²SCAN", "program": "dft", "energy_above_hull_meV_per_atom": 0, "band_gap_eV": 4.23, "band_gap_with_spin_orbit_eV": 4.09, "magnetic_order": "none"}, "run_times": {"this_property": ["HSE06 single point with band energies, 2 runs (10 atoms, 3×3×3 k-mesh): 12 s (bands at 1 k-point) and 15 s (bands at 4 k-points) on 16 vCPUs (Intel Xeon).", "HSE06+SOC single point with band energies (10 atoms, 3×3×3 k-mesh, bands at 1 k-point): 5.1 min on 32 vCPUs (Intel Xeon).", "Together these used 2.8 vCPU-hours."]}}